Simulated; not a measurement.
{"formula": "SrCuF5", "space_group": "C2/c", "property": "magnetic ground state among collinear orders", "method": {"name": "r²SCAN", "program": "dft", "known_error": "On insulators without a U in our tests, it told rightly whether a magnet has a net moment or is an antiferromagnet in 124 of 135, missed measured ordered moments by 0.4 μB on average, and gave an order to 9 of 22 that really have none. Its competing phases and elements may have used one too. Put on one zero, their energies agreed within 0.13 meV per atom in nine of ten, but about one magnetic run in fifty ended in another state."}, "notes": ["The moments are spins alone, and a site's is that within a sphere whose radius is about 0.4 of its atom's shortest bond.", "A label such as F2 counts that element's sites, in the structure's order."], "caution": "Some of these results are doubtful; see the notes after them.", "values": {"magnetic_order": "antiferromagnetic", "kind_of_order_is_decided_in_this_method": true, "net_moment_μB_per_formula_unit": 0.0, "site_moments_μB": {"Cu": [1.19, -1.19], "F2": [0.11, -0.11], "F3": [0.12, -0.12]}, "list_of_orders": [{"order": "the ground state's order (spins opposed in all of the Cu–Cu pairs at 3.84 Å, half at 5.69 Å and none at 6.66 Å)", "energy_meV_per_magnetic_atom": -100}, {"order": "spins opposed in all of the Cu–Cu pairs at 3.84 Å, half at 5.69 Å and all at 6.66 Å", "energy_meV_per_magnetic_atom": -99}, {"order": "spins opposed in half of the Cu–Cu pairs at 3.84 Å, half at 5.69 Å and all at 6.66 Å", "energy_meV_per_magnetic_atom": -55}, {"order": "spins opposed in half of the Cu–Cu pairs at 3.84 Å, 1/4 at 5.69 Å and none at 6.66 Å", "energy_meV_per_magnetic_atom": -54}, {"order": "parallel spins", "energy_meV_per_magnetic_atom": 0}]}, "structure": {"cell": {"a": 9.237, "b": 6.625, "c": 7.688, "beta": 114.74}, "sites": [["Sr", "4e", 0, 0.4523, 0.25], ["Cu", "4a", 0, 0, 0], ["F", "4e", 0, 0.0559, 0.25], ["F", "8f", 0.0187, 0.2809, 0.9769], ["F", "8f", 0.2184, 0.028, 0.6126]], "relaxed_in": "r²SCAN", "starting_structure": "a guess, made by putting other elements into another crystal's structure, and relaxing or resizing it with learned potentials"}, "ground_state": {"method": "r²SCAN", "program": "dft", "energy_above_hull_meV_per_atom": 12}, "notes_on_the_results": {"notes": ["By their coarse meshes of k-points, the list's energies can be several meV off.", "Spins are opposed in all of the Cu–Cu pairs at 3.84 Å. The spins form alternating (001) layers, 3.5 Å apart. The pairs that F bridges at over 140° are Cu–F–Cu at 3.84 Å (158°), all opposed.", "This is the lowest state found from ten collinear starts. The list's distances and energies, per Cu, are from rougher runs with fewer k-points, on the structure relaxed from parallel spins. With the two compared states relaxed and with the full k-points, this state lies 110 meV per Cu below parallel spins. The list leaves out further states, from −54 up.", "Without a U, the gap in r²SCAN of a compound with moments on an open d shell can be several times too narrow."]}}